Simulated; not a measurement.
{"series": "Adsorption of AlMe3 on Si₀.₅Ge₀.₅(100)", "what_changes": "how the surface is ended", "about": "These values are gathered from the members' own records, and the series may have further members that aren't given here. A pair of members is compared in the methods that have both. The methods disagree on it if two put it in opposite orders, each by more than any stated margin, and it's otherwise too close to tell if one is within that margin. Signs are counted likewise. A percentage is null where the mean size is within the margin. Agreement between methods doesn't show that they're right.", "quantities": [{"quantity": "adsorption energy, in eV", "methods_and_checks": ["Plane-wave PAW DFT, with one adsorbate in a periodic slab's cell. A learned potential proposed the poses, r²SCAN+rVV10 relaxed the best, and the other functionals took its lowest structure, which they relaxed again on metals and left as it was elsewhere, so another form may be lower in them. Each value is for the lowest structure found in which the adsorbate stays whole, counted from the clean slab and the free adsorbate, and is negative for binding. A member that reacted in every start, or in effect in its lowest structure, is missing. Reactions weren't searched for and no barrier was calculated, so a member with no remark on a lower product may be only metastable too. Members can also differ in their cell, as each one's coverage shows, and unlike surfaces in their slab's thickness and in how fully they're ended."], "members": [{"member": "Si₀.₅Ge₀.₅(100)-(2×1), with one Cl on each dimer atom", "note": "0.8 per nm²; Al partly bonded to the surface's Cl at 2.77 Å; counted from the monomer, though its vapour can be largely dimers; the search also met a lower product of a reaction, at -1.64 eV in r²SCAN+rVV10; its class is unchecked against measurements", "r²SCAN+rVV10": -0.43, "rev-vdW-DF2": -0.37, "RPBE-D3": -0.32, "HSE06-D3": -0.47, "ωB97M-V": -0.45}, {"member": "Si₀.₅Ge₀.₅(100)-(2×1), with one H on each dimer atom", "note": "0.8 per nm²; Al partly bonded to the surface's H at 1.98 Å; counted from the monomer, though its vapour can be largely dimers; the search also met a lower product of a reaction, at -0.95 eV in r²SCAN+rVV10; its class is unchecked against measurements", "r²SCAN+rVV10": -0.55, "rev-vdW-DF2": -0.51, "RPBE-D3": -0.48, "HSE06-D3": -0.68, "ωB97M-V": -0.61}, {"member": "Si₀.₅Ge₀.₅(100), with OH on each dimer's Si and H on its Ge, on alternate sides of the row", "note": "0.8 per nm²; Al bonded to the surface's O at 1.97 Å; counted from the monomer, though its vapour can be largely dimers; the search also met a lower product of a reaction, at -1.72 eV in r²SCAN+rVV10; its class is unchecked against measurements", "r²SCAN+rVV10": -1.42, "rev-vdW-DF2": -1.24, "RPBE-D3": -1.17, "HSE06-D3": -1.44, "ωB97M-V": -1.44}], "agreement": {"margin": 0.05, "all methods": {"on_each_member's_sign": {"agree": 3, "disagree": 0}, "on_each_pair's_order": {"agree": 3, "disagree": 0}}, "rev-vdW-DF2 against r²SCAN+rVV10": {"on_each_member's_sign": {"agree": 3, "disagree": 0}, "on_each_pair's_order": {"agree": 3, "disagree": 0}, "mean_difference": 0.0933, "mean_absolute_difference_as_percent_of_the_mean_size": 11.7, "mean_absolute_difference_in_changes_between_members_as_percent_of_their_mean_size": 14.1}, "RPBE-D3 against r²SCAN+rVV10": {"on_each_member's_sign": {"agree": 3, "disagree": 0}, "on_each_pair's_order": {"agree": 3, "disagree": 0}, "mean_difference": 0.143, "mean_absolute_difference_as_percent_of_the_mean_size": 17.9, "mean_absolute_difference_in_changes_between_members_as_percent_of_their_mean_size": 18.2}, "HSE06-D3 against r²SCAN+rVV10": {"on_each_member's_sign": {"agree": 3, "disagree": 0}, "on_each_pair's_order": {"agree": 3, "disagree": 0}, "mean_difference": -0.0633, "mean_absolute_difference_as_percent_of_the_mean_size": 7.9, "mean_absolute_difference_in_changes_between_members_as_percent_of_their_mean_size": 11.1}, "ωB97M-V against r²SCAN+rVV10": {"on_each_member's_sign": {"agree": 3, "disagree": 0}, "on_each_pair's_order": {"agree": 3, "disagree": 0}, "mean_difference": -0.0333, "mean_absolute_difference_as_percent_of_the_mean_size": 4.2, "mean_absolute_difference_in_changes_between_members_as_percent_of_their_mean_size": 4.0}}}]}